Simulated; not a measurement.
{"material": "R-3m Pt₃Te₄(0001) on I4₁/amd YVO₄(100)", "family": "metals on semiconductors and insulators", "design": {"substrate": "YVO4", "film": "Pt3Te4", "fit": 1}, "method": "One abrupt interface between two stoichiometric slabs in vacuum, at 0 K, with the film strained to the substrate. Indices are on the axes of each space group's standard setting. Each crystal was relaxed beforehand in r²SCAN+rVV10 in VASP. The learned potential PET-MAD ranked its faces and endings, and with D3 chose the arrangement, and but for magnetic metals and some other magnets set the film's thinning and inner displacements and each slab's far face, which DFT holds as they are. r²SCAN+rVV10 in our DFT code (PAW, 480 eV, dipole correction) relaxed up to 6 Å on each side of the interface, and the same atoms of each slab alone, for up to three pairs of endings. The values are those of the pair with the highest work of separation less the cost of its two cuts, which is the potential's less what the bare slabs gain in DFT. Band edges are those of the unstrained bulk crystals in HSE06, plus any spin–orbit shift from r²SCAN in VASP, lined up by the atoms' potentials in each slab's middle, and followed to the interface along any field there.", "check_against_measurements": {"summary": "The barriers were compared with published measurements on 249 pairs, whatever face was measured and with a pair's two barriers related by its measured gap, and were 0.45 eV off for electrons and 0.53 for holes (root mean square), with the largest misses on wide gaps. Their differences between two substrates under one metal beat predicting none, though for electrons only narrowly without the gaps of over 5 eV, but those between two metals on one substrate didn't: they were 0.44 eV off against 0.38, though 70% of those measured at 0.2 eV or more had the right sign. The works were compared with those of 62 pairs, mostly from liquid drops on ceramics or glass and then raised by 28% (the median by which the solid metals' calculated surface energies exceed their liquids' measured surface tensions), and were 0.76 J/m² too high on average, most of all on nitrides, SiC and diamond, and their differences were worse than predicting none (1.04 against 0.54 J/m²). The dipole is unchecked. Where two metals' barriers were calculated to differ by 0.65 eV or more, the measured difference was typically a third of that, so a ranking of metals is the calculation's, and may not hold in real contacts. The 25 electron barriers that were calculated at 0.6 eV or less, with 1.5 eV or more for holes, were 0.5 eV too low on average. About a fifth of the library was added after this comparison: most of its magnets, ordered alloys and semimetals, every crystal of over 24 atoms, and those with Pr, Nd or a noble gas. Eleven electron barriers with those metals, seven of them Cr's, were then 0.77 eV off, or 0.43 without Cr on BN, which was 2.2 eV too low. Three more were stopped unfinished.", "properties": {"electron barrier": {"bar": "missed, with an error in a change of substrate of 0.63 eV, against a bar of 0.40 and 1.31 for predicting no change", "least_change_taken_as_resolved": "0.65 eV"}, "hole barrier": {"bar": "missed, with an error in a change of substrate of 0.80 eV, against a bar of 0.40 and 1.71 for predicting no change", "least_change_taken_as_resolved": "0.8 eV"}}, "failed": {"a barrier's change between two metals on one substrate": "an error of 0.44 eV, against a bar of 0.40 and 0.38 for predicting no change", "work of separation": "an error in a change of 1.04 J/m², against a bar of 0.45 and 0.54 for predicting no change"}}, "known_limit": "Against measurements of liquid metals on crystals with a gap, this method's works of separation did worse than predicting no change. They are those of ideal, clean faces, and can be many times the measured ones, above all on diamond, SiC and nitrides. Our DFT code often warns that a k-mesh, which is shifted off Γ, lacks the crystal's symmetry. For 107 bulk crystals with that warning, the HSE06 gaps were within 0.1 eV of VASP's. Its effect on the slabs is untested.", "warnings": ["Nothing tests whether the two crystals would react, or whether this interface could be grown. Other faces, endings or oxygen contents can give very different values."], "substrate": {"formula": "YVO4", "space_group": "I4_1/amd", "lattice_lengths_A": [7.104, 7.104, 6.284], "face": "(100)", "cells_in_the_ending": 1, "outer_planes_before_relaxing": "O₂, Y₂V₂O₄ at 1.3 Å, O₂ at 2.6 Å", "hse06_gap_eV": 4.45, "r2scan_rvv10_gap_without_spin_orbit_coupling_eV": 3.3, "spin_orbit_coupling_included": true, "bare_ionisation_energy_eV": 8.65, "bare_electron_affinity_eV": 4.2}, "film": {"formula": "Pt3Te4", "space_group": "R-3m", "lattice_lengths_A": [3.997, 3.997, 36.232], "face": "(0001)", "cells_in_the_ending": 1, "outer_planes_before_relaxing": "Te, Pt at 1.2 Å, Pt at 2.7 Å", "note": "The lattice lengths are the unstrained crystal's, and the bare levels the strained film's.", "bare_work_function_eV": 4.82}, "fit": "6 cells of Pt₃Te₄(0001) on 2 of YVO₄(100), with [10-10] along [010], in 89.3 Å² and 186 atoms; the film is strained by +4.8% and +2.6% in the plane and −4.6% along its normal", "values": {"electron_barrier_eV": 0.63, "hole_barrier_eV": 3.82, "work_of_separation_J_per_m2": 0.34, "shortest_distance_across_A": 3.07, "interface_dipole_eV": -0.01}, "standard_errors": {"work_of_separation_J_per_m2": 0.01, "electron_barrier_eV": 0.05, "hole_barrier_eV": 0.05, "shortest_distance_across_A": 0.01}, "definitions": {"electron_barrier_eV": "The substrate's conduction edge less the Fermi level.", "hole_barrier_eV": "The Fermi level less the substrate's valence edge.", "work_of_separation_J_per_m2": "The energy to part the interface into two relaxed slabs, with the film still strained.", "shortest_distance_across_A": "The shortest distance between an atom of the substrate and one of the film.", "interface_dipole_eV": "How far joining raises the film's levels against the substrate's, from where a common vacuum level puts them.", "standard_errors": "Rough allowances for tied endings, a field in a slab, charge in r²SCAN's bands or a semimetal's gap on the k-mesh. They aren't statistical, and leave out the method's own error."}, "search": ["the learned potential PET-MAD, with D3's dispersion, relaxed 32 placings of 2 pairs of endings, and has a work of separation of 0.40 J/m² for this one", "YVO₄ ends, before relaxing and in one cell of its face, in O₂, Y₂V₂O₄ at 1.3 Å, O₂ at 2.6 Å", "Pt₃Te₄ ends, before relaxing and in one cell of its face, in Te, Pt at 1.2 Å, Pt at 2.7 Å"], "other_endings": ["in the same DFT with Pt₃Te₄ ending in Te, Pt at 1.4 Å, Te at 2.8 Å, which ranks 0.02 J/m² behind: electron barrier 0.53 eV, hole barrier 3.93 eV, dipole −0.01 eV and work of separation 0.33 J/m² (its joined cell's furthest atom, of O, moved 0.12 Å; less sure, for charge in r²SCAN's own bands)", "another pair of endings ties with the first, in this ranking or in the potential's alone, so its values could have come first"], "bonding": "shortest distance across 3.07 Å (Te–O, the film's atom first); contacts within 1.17 times their covalent radii and 0.7 Å of both atoms' shortest: none", "structure": {"cell_A": [[0.0, 7.104, 0.0], [-12.567, 0.0, 0.0], [0.0, 0.0, 44.8]], "symbols": "O O Y Y V V O O O O O O O O Y Y V V O O O O O O O O Y Y V V O O O O O O O O Y Y V V O O O O O O O O Y Y V V O O O O O O O O Y Y V V O O O O O O O O Y Y V V O O O O O O O O Y Y V V O O O O O O O O Y Y V V O O O O O O O O Y Y V V O O O O O O O O Y Y V V O O O O O O O O Y Y V V O O O O O O Te Pt Te Te Pt Pt Te Te Pt Te Te Pt Pt Te Te Pt Te Te Pt Pt Te Te Pt Te Te Pt Pt Te Te Pt Te Te Pt Pt Te Te Pt Te Te Pt Pt Te", "substrate_atoms": 144, "positions_from_the_learned_potential_A": [[-1.16, 3.55, 6.63], [-0.4, 0.0, 6.63], [-4.75, 7.1, 7.95], [-3.1, 3.55, 7.95], [-6.29, 3.55, 7.81], [-1.56, 7.1, 7.81], [-5.15, 2.25, 7.76], [-2.7, 1.3, 7.76], [-5.15, 4.85, 7.75], [-2.7, 5.8, 7.76], [-0.5, 7.1, 9.19], [-1.07, 3.55, 9.19], [-4.25, 7.1, 10.13], [-3.61, 3.55, 10.13], [-1.56, 3.55, 11.41], [-6.3, 7.1, 11.42], [-3.14, 7.1, 11.44], [-4.71, 3.55, 11.44], [-2.06, 5.8, 11.45], [-5.8, 4.86, 11.44], [-2.06, 1.31, 11.44], [-5.8, 2.24, 11.44], [-3.62, 3.55, 12.74], [-4.24, 0.0, 12.74], [-1.09, 3.55, 13.67], [-0.48, 0.0, 13.67], [-4.71, 0.0, 14.98], [-3.14, 3.55, 14.98], [-6.28, 3.55, 14.98], [-1.57, 0.0, 14.98], [-5.19, 2.24, 14.98], [-2.67, 1.31, 14.98], [-5.19, 4.87, 14.98], [-2.67, 5.79, 14.98], [-0.48, 0.0, 16.3], [-1.09, 3.55, 16.3], [-4.24, 0.0, 17.22], [-3.62, 3.55, 17.22], [-1.57, 3.55, 18.53], [-6.28, 0.0, 18.53], [-3.14, 0.0, 18.53], [-4.71, 3.55, 18.53], [-2.05, 5.79, 18.53], [-5.81, 4.87, 18.53], [-2.05, 1.31, 18.53], [-5.81, 2.24, 18.53], [-3.62, 3.55, 19.85], [-4.24, 0.0, 19.85], [-1.09, 3.55, 20.77], [-0.48, 0.0, 20.77], [-4.7, 7.1, 22.07], [-3.15, 3.55, 22.06], [-6.29, 3.55, 22.08], [-1.57, 7.1, 22.08], [-5.2, 2.24, 22.09], [-2.66, 1.31, 22.09], [-5.2, 4.86, 22.08], [-2.65, 5.79, 22.08], [-0.46, 7.1, 23.39], [-1.11, 3.56, 23.39], [-4.21, 7.08, 24.32], [-3.65, 3.55, 24.32], [-1.6, 3.54, 25.55], [-6.26, 7.1, 25.55], [-3.15, 7.09, 25.68], [-4.71, 3.54, 25.67], [-2.01, 5.8, 25.77], [-5.84, 4.85, 25.74], [-2.02, 1.3, 25.71], [-5.84, 2.24, 25.74], [-3.56, 3.52, 26.89], [-4.3, 7.1, 26.89], [-7.45, 3.55, 6.63], [-6.69, 0.0, 6.63], [-11.03, 7.1, 7.95], [-9.39, 3.55, 7.95], [-0.01, 3.55, 7.81], [-7.84, 7.1, 7.81], [-11.43, 2.25, 7.76], [-8.99, 1.3, 7.76], [-11.43, 4.85, 7.75], [-8.98, 5.8, 7.76], [-6.78, 7.1, 9.19], [-7.35, 3.55, 9.19], [-10.53, 7.1, 10.13], [-9.89, 3.55, 10.13], [-7.84, 3.55, 11.41], [-0.01, 7.1, 11.42], [-9.43, 7.1, 11.44], [-10.99, 3.55, 11.44], [-8.34, 5.8, 11.45], [-12.08, 4.86, 11.44], [-8.34, 1.31, 11.44], [-12.08, 2.24, 11.44], [-9.9, 3.55, 12.74], [-10.52, 0.0, 12.74], [-7.38, 3.55, 13.67], [-6.76, 0.0, 13.67], [-11.0, 0.0, 14.98], [-9.43, 3.55, 14.98], [0.0, 3.55, 14.98], [-7.85, 0.0, 14.98], [-11.47, 2.24, 14.98], [-8.95, 1.31, 14.98], [-11.47, 4.87, 14.98], [-8.95, 5.79, 14.98], [-6.76, 0.0, 16.3], [-7.38, 3.55, 16.3], [-10.52, 0.0, 17.22], [-9.9, 3.55, 17.22], [-7.85, 3.55, 18.53], [0.0, 0.0, 18.53], [-9.43, 0.0, 18.53], [-11.0, 3.55, 18.53], [-8.33, 5.79, 18.53], [-12.09, 4.87, 18.53], [-8.33, 1.31, 18.53], [-12.09, 2.24, 18.53], [-9.9, 3.55, 19.85], [-10.52, 0.0, 19.85], [-7.38, 3.55, 20.77], [-6.76, 0.0, 20.77], [-10.98, 0.0, 22.07], [-9.44, 3.56, 22.07], [-0.0, 3.56, 22.08], [-7.85, 0.0, 22.08], [-11.48, 2.25, 22.09], [-8.94, 1.31, 22.08], [-11.48, 4.86, 22.08], [-8.94, 5.8, 22.08], [-6.75, 0.0, 23.39], [-7.4, 3.56, 23.4], [-10.49, 0.02, 24.33], [-9.93, 3.57, 24.33], [-7.89, 3.58, 25.56], [-12.54, 0.02, 25.56], [-9.44, 0.02, 25.7], [-10.98, 3.57, 25.7], [-8.31, 5.82, 25.74], [-12.12, 4.87, 25.75], [-8.31, 1.32, 25.77], [-12.12, 2.27, 25.74], [-9.83, 3.59, 26.91], [-10.61, 0.03, 26.9], [-5.06, 1.57, 38.17], [-7.16, 0.4, 36.85], [-7.16, 2.78, 35.54], [-5.06, 1.6, 32.91], [-7.16, 0.45, 31.77], [-5.08, 6.38, 30.36], [-5.06, 1.68, 29.28], [-9.25, 1.57, 38.17], [-11.35, 0.4, 36.85], [-11.35, 2.78, 35.54], [-9.25, 1.59, 32.92], [-11.33, 0.43, 31.78], [-9.25, 6.36, 30.37], [-9.24, 1.65, 29.29], [-7.16, 5.12, 38.17], [-9.25, 3.95, 36.85], [-9.25, 6.33, 35.54], [-7.15, 5.15, 32.9], [-9.27, 3.98, 31.78], [-7.16, 2.84, 30.37], [-7.16, 5.22, 29.21], [-0.87, 1.57, 38.17], [-2.97, 0.4, 36.85], [-2.97, 2.78, 35.54], [-0.88, 1.6, 32.89], [-2.98, 0.43, 31.76], [-0.86, 6.4, 30.35], [-0.86, 1.68, 29.2], [-11.35, 5.12, 38.17], [-0.87, 3.95, 36.85], [-0.88, 6.33, 35.54], [-11.35, 5.15, 32.92], [-0.87, 4.0, 31.76], [-11.35, 2.81, 30.37], [-11.34, 5.2, 29.28], [-2.97, 5.12, 38.17], [-5.06, 3.95, 36.85], [-5.07, 6.33, 35.54], [-2.97, 5.15, 32.91], [-5.05, 3.98, 31.76], [-2.95, 2.83, 30.36], [-2.97, 5.24, 29.29]], "relaxed_positions_A": [[-1.16, 3.55, 6.63], [-0.4, 0.0, 6.63], [-4.75, 7.1, 7.95], [-3.1, 3.55, 7.95], [-6.29, 3.55, 7.81], [-1.56, 7.1, 7.81], [-5.15, 2.25, 7.76], [-2.7, 1.3, 7.76], [-5.15, 4.85, 7.75], [-2.7, 5.8, 7.76], [-0.5, 7.1, 9.19], [-1.07, 3.55, 9.19], [-4.25, 7.1, 10.13], [-3.61, 3.55, 10.13], [-1.56, 3.55, 11.41], [-6.3, 7.1, 11.42], [-3.14, 7.1, 11.44], [-4.71, 3.55, 11.44], [-2.06, 5.8, 11.45], [-5.8, 4.86, 11.44], [-2.06, 1.31, 11.44], [-5.8, 2.24, 11.44], [-3.62, 3.55, 12.74], [-4.24, 0.0, 12.74], [-1.09, 3.55, 13.67], [-0.48, 0.0, 13.67], [-4.71, 0.0, 14.98], [-3.14, 3.55, 14.98], [-6.28, 3.55, 14.98], [-1.57, 0.0, 14.98], [-5.19, 2.24, 14.98], [-2.67, 1.31, 14.98], [-5.19, 4.87, 14.98], [-2.67, 5.79, 14.98], [-0.48, 0.0, 16.3], [-1.09, 3.55, 16.3], [-4.24, 0.0, 17.22], [-3.62, 3.55, 17.22], [-1.57, 3.55, 18.53], [-6.28, 0.0, 18.53], [-3.14, 0.0, 18.53], [-4.71, 3.55, 18.53], [-2.05, 5.79, 18.53], [-5.81, 4.87, 18.53], [-2.05, 1.31, 18.53], [-5.81, 2.24, 18.53], [-3.62, 3.55, 19.85], [-4.24, 0.0, 19.85], [-1.09, 3.55, 20.77], [-0.48, 0.0, 20.77], [-4.71, 7.1, 22.09], [-3.15, 3.55, 22.09], [-6.29, 3.55, 22.08], [-1.57, 7.1, 22.08], [-5.2, 2.24, 22.07], [-2.65, 1.31, 22.08], [-5.2, 4.86, 22.07], [-2.65, 5.79, 22.07], [-0.47, 7.1, 23.4], [-1.1, 3.56, 23.39], [-4.22, 7.07, 24.3], [-3.63, 3.54, 24.3], [-1.6, 3.54, 25.58], [-6.26, 7.09, 25.58], [-3.15, 7.09, 25.66], [-4.7, 3.54, 25.66], [-2.01, 5.79, 25.74], [-5.83, 4.85, 25.7], [-2.03, 1.3, 25.67], [-5.84, 2.24, 25.72], [-3.57, 3.52, 26.87], [-4.28, 7.09, 26.88], [-7.45, 3.55, 6.63], [-6.69, 0.0, 6.63], [-11.03, 7.1, 7.95], [-9.39, 3.55, 7.95], [-0.01, 3.55, 7.81], [-7.84, 7.1, 7.81], [-11.43, 2.25, 7.76], [-8.99, 1.3, 7.76], [-11.43, 4.85, 7.75], [-8.98, 5.8, 7.76], [-6.78, 7.1, 9.19], [-7.35, 3.55, 9.19], [-10.53, 7.1, 10.13], [-9.89, 3.55, 10.13], [-7.84, 3.55, 11.41], [-0.01, 7.1, 11.42], [-9.43, 7.1, 11.44], [-10.99, 3.55, 11.44], [-8.34, 5.8, 11.45], [-12.08, 4.86, 11.44], [-8.34, 1.31, 11.44], [-12.08, 2.24, 11.44], [-9.9, 3.55, 12.74], [-10.52, 0.0, 12.74], [-7.38, 3.55, 13.67], [-6.76, 0.0, 13.67], [-11.0, 0.0, 14.98], [-9.43, 3.55, 14.98], [0.0, 3.55, 14.98], [-7.85, 0.0, 14.98], [-11.47, 2.24, 14.98], [-8.95, 1.31, 14.98], [-11.47, 4.87, 14.98], [-8.95, 5.79, 14.98], [-6.76, 0.0, 16.3], [-7.38, 3.55, 16.3], [-10.52, 0.0, 17.22], [-9.9, 3.55, 17.22], [-7.85, 3.55, 18.53], [0.0, 0.0, 18.53], [-9.43, 0.0, 18.53], [-11.0, 3.55, 18.53], [-8.33, 5.79, 18.53], [-12.09, 4.87, 18.53], [-8.33, 1.31, 18.53], [-12.09, 2.24, 18.53], [-9.9, 3.55, 19.85], [-10.52, 0.0, 19.85], [-7.38, 3.55, 20.77], [-6.76, 0.0, 20.77], [-10.99, 0.0, 22.09], [-9.43, 3.55, 22.09], [-0.0, 3.55, 22.08], [-7.85, 0.0, 22.08], [-11.48, 2.24, 22.08], [-8.94, 1.31, 22.07], [-11.48, 4.87, 22.07], [-8.94, 5.8, 22.08], [-6.76, 0.01, 23.4], [-7.38, 3.55, 23.4], [-10.5, 0.03, 24.31], [-9.92, 3.56, 24.32], [-7.88, 3.57, 25.59], [-12.55, 0.02, 25.59], [-9.44, 0.02, 25.67], [-10.98, 3.57, 25.68], [-8.31, 5.81, 25.69], [-12.12, 4.87, 25.73], [-8.3, 1.32, 25.76], [-12.11, 2.26, 25.72], [-9.84, 3.59, 26.89], [-10.59, 0.02, 26.89], [-5.06, 1.61, 38.15], [-7.16, 0.44, 36.83], [-7.16, 2.82, 35.52], [-5.05, 1.58, 32.94], [-7.17, 0.48, 31.8], [-5.11, 6.38, 30.4], [-5.06, 1.7, 29.33], [-9.25, 1.61, 38.15], [-11.35, 0.44, 36.83], [-11.35, 2.82, 35.52], [-9.26, 1.59, 32.95], [-11.31, 0.41, 31.79], [-9.23, 6.37, 30.41], [-9.26, 1.66, 29.31], [-7.16, 5.16, 38.15], [-9.25, 3.99, 36.83], [-9.25, 6.38, 35.52], [-7.15, 5.15, 32.89], [-9.29, 3.96, 31.79], [-7.17, 2.84, 30.38], [-7.17, 5.23, 29.18], [-0.87, 1.61, 38.15], [-2.97, 0.44, 36.83], [-2.97, 2.82, 35.52], [-0.88, 1.6, 32.89], [-3.0, 0.4, 31.76], [-0.85, 6.4, 30.37], [-0.86, 1.69, 29.18], [-11.35, 5.16, 38.15], [-0.87, 3.99, 36.83], [-0.87, 6.38, 35.52], [-11.34, 5.14, 32.95], [-0.87, 4.04, 31.79], [-11.36, 2.82, 30.41], [-11.33, 5.21, 29.3], [-2.97, 5.16, 38.15], [-5.06, 3.99, 36.83], [-5.06, 6.38, 35.52], [-2.97, 5.13, 32.95], [-5.03, 3.96, 31.77], [-2.93, 2.83, 30.4], [-2.97, 5.25, 29.34]], "largest_force_eV_per_A": 0.036}, "run_times": ["structure search with the learned potential PET-MAD and D3 (186 atoms): 385 s on 16 vCPUs (AMD EPYC).", "r²SCAN+rVV10 potentials and edges of a bulk crystal in our DFT code (12 atoms): 9 s on 16 vCPUs (AMD EPYC).", "HSE06 band edges of a bulk crystal in our DFT code (12 atoms): 21 s on 16 vCPUs (Intel Xeon).", "r²SCAN+rVV10 relaxation of a slab in our DFT code, 5 runs (42 to 186 atoms): 22 to 643 s each on 16 vCPUs (AMD EPYC, Intel Xeon).", "r²SCAN+rVV10 single point of a slab in our DFT code, 2 runs (186 atoms): 443 to 632 s each on 60 vCPUs (AMD EPYC).", "r²SCAN+rVV10 single point of a slab in our DFT code, 3 runs (42 to 144 atoms): 92 to 430 s each on 16 vCPUs (AMD EPYC, Intel Xeon)."]}